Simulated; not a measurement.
{"formula": "Sc(SO4)(OH)", "space_group": "C2/c", "property": "orbital make-up of the electronic states", "method": {"name": "r²SCAN, with Löwdin's projections of the states", "program": "our DFT code", "known_error": "In our tests on 61 crystals, our DFT code and VASP agreed within 0.05 eV on a centre and 1 point on a share nine times in ten, but another choice of orbitals often changes a share by 10 to 60% of itself, and typically moves a centre by 0.1 eV, or by 0.3 for an early metal's d and 0.7 for a metal's p."}, "notes": ["Our DFT code projects the states on free atoms' orbitals, made orthogonal by Löwdin's method, and our own script averages over energy, so counts and shares are approximate.", "A shell's centre is the mean energy of the middle 80% of its filled states, over all its element's atoms, and its marks are the means around their 10% and 90% points. Its count includes its share of the bonds, so a formally empty shell has one too.", "What a shell has below the lowest energy that is counted, as in the 2s bands of N, O and F, is left out, so its count can be short.", "Energies are from the valence-band top, and states are counted down to −12 eV. A shell may have gaps between its marks, so its centre is a mean and needn't be a level. Weight in a distant band can pull a mark far out, and the centre too.", "The shares of the highest filled and the lowest empty state are means over any states that are degenerate with them. Those within 0.3 eV can differ, since a flatter band nearby can outweigh that state.", "The rest of the states lies in shells that aren't named, such as most elements' outer s, or in no orbital, as between the atoms. Most metals' empty p shells aren't projected on, so their neighbours' counts and shares take in part of that weight.", "The d shell of Sc is wide enough to take in part of the neighbours' states, so its weight in the filled states can be too high.", "The remaining notes are on the crystal's structure and ground state.", "The gap in r²SCAN is typically 20 to 30% too narrow, by our tests."], "values": {"filled_shells": {"Sc 3d": {"electrons_per_atom": 1.1, "centre_eV": -3.25, "lower_mark_eV": -7.4, "upper_mark_eV": -0.8}, "H 1s": {"electrons_per_atom": 0.3, "centre_eV": -4.81, "lower_mark_eV": -5.2, "upper_mark_eV": -4.0}, "S 3p": {"electrons_per_atom": 1.2, "centre_eV": -6.3, "lower_mark_eV": -6.9, "upper_mark_eV": -3.8}, "O 2p": {"electrons_per_atom": 4.9, "centre_eV": -2.72, "lower_mark_eV": -6.7, "upper_mark_eV": -0.4}}, "shares_within_0.3_eV_of_the_valence_band_top_percent": {"O 2p": 97, "Sc 3d": 2, "the rest": 1}, "shares_within_0.3_eV_of_the_conduction_band_bottom_percent": {"Sc 3d": 89, "O 2p": 4, "S 3p": 3, "H 1s": 1, "the rest": 3}, "shares_of_the_highest_filled_state_percent": {"O 2p": 97, "Sc 3d": 2, "the rest": 1}, "shares_of_the_lowest_empty_state_percent": {"Sc 3d": 87, "S 3p": 7, "O 2p": 2, "the rest": 4}}, "structure": {"cell": {"a": 7.676, "b": 7.349, "c": 7.673, "beta": 119.42}, "sites": [["Sc", "4c", 0.25, 0.25, 0], ["H", "4e", 0, 0.5176, 0.25], ["S", "4e", 0, 0.1325, 0.25], ["O", "4e", 0, 0.6494, 0.25], ["O", "8f", 0.0895, 0.251, 0.161], ["O", "8f", 0.1555, 0.0165, 0.4065]], "relaxed_in": "r²SCAN", "starting_structure": "a guess, made by putting other elements into another crystal's structure, and relaxing or resizing it with learned potentials"}, "ground_state": {"method": "r²SCAN", "program": "our DFT code", "energy_above_hull_meV_per_atom": 0, "magnetic_order": "none"}, "run_times": {"this_property": ["Our DFT code, r²SCAN single point with density of states (16 atoms, 5×5×5 k-mesh, 11×11×11 k-mesh for the density of states): 33 s on 16 vCPUs (Intel Xeon)."]}}